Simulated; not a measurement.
{"film": "amorphous In–Ga oxide (In:Ga = 2:1)", "defect": "two H in an oxygen vacancy", "series": "Pairs of H in oxygen vacancies in amorphous In–Ga oxide (In:Ga = 2:1), from site to site", "method": "Plane-wave PAW DFT in our DFT code, at the one k-point (¼, ¼, ¼) and at the film's own fixed lattice. r²SCAN found the structures, with the middle of a smooth cutoff at 330 eV in the searches and then at 540 eV. HSE06, DD-PBE0 and HISS are single points at those structures, at 510 eV. DD-PBE0 has 1/ε∞ = 0.259 of exact exchange, by the film's calculated ε∞, and HISS is a double range-separated hybrid. An even number of electrons was relaxed without spin, and then tested for a lower magnetic state in r²SCAN, but in the hybrids only at saddles with a narrow gap. \"HSE06, relaxed\" is no single point, but has each structure converged again in HSE06. At each charge DFT relaxed starting structures about the site, and for a full shell that stayed there a learned potential proposed more. The lowest form at the site was taken, which needn't be the lowest in the cell. Where hops were searched, it then settled, step by step, into any lower minimum that it reaches with its electrons kept, either over less than 0.2 eV or, if that minimum is no hop away, by a way no higher than its lowest hop. Values are for the settled form unless they say otherwise. At charge 0 only forms with both H on metals were searched, and others may lie lower. At +2, which was searched less widely, the pair is H₂, or one H on metal with a hydroxyl near it. A hop moves an O or H by over 1.5 Å to another site, or changes what an H is bonded to. It keeps any trapped electrons at every minimum and saddle on its way, and in r²SCAN has a barrier back of at least 0.15 eV. Its barrier is r²SCAN's highest saddle over the start, with no zero-point energy or correction for images. Where it has several, those within 0.1 eV of that one were tested too, and some lower ones, as where its prefactor is large. Its rate adds the waiting time over any of them that lengthens the wait by a quarter or more in some method. An untested one may still be the slowest. A rate is along that one way, and counts no time in any minimum but the start. A hop's end may fall further. A single hop may be undone, so these aren't the activation energies of diffusion. Climbing-image nudged elastic bands (NEBs) ran towards the likeliest neighbouring minima. A saddle was sought at each hump, and any that converged was relaxed down both sides, until saddles, or NEBs with no hump, joined the two ends, or a few rounds had run. The lowest hops found are given, with each sort of end in turn. Rates are from harmonic transition-state theory with quantum modes and no thermal expansion, times Skodje and Truhlar's tunnelling factor for a parabolic barrier. A prefactor is one saddle's rate divided by exp(−barrier/kT), so it includes the zero-point energy, which the barrier leaves out. Every method's rate has r²SCAN's prefactor, in which any other mode within 15 cm⁻¹ of zero counts as 15. The modes are the whole cell's, at the lower cutoff. Structures and charges are r²SCAN's. In, Ga and Zn count as bonded to O within 2.65, 2.35 and 2.5 Å, and to H within 2.45, 2.2 and 2.25. A bond to O is broken or made if it passes that by 0.15 Å on both sides. Coordinates are in Å from the O, the vacant site, the H or the middle of two H.", "film's_making": "The film is modelled by 8 cubic, periodic and stoichiometric cells of 180 atoms, with no surface and no hydrogen of their own. A learned potential cooled each from a melt, at 10 K/ps from 1,900 to 700 K, at no pressure. r²SCAN relaxed the cells to zero pressure, though a cube keeps a shear stress of about 1 GPa, and aged them: it put a vacancy (neutral, and +2) or a proton at each O, or a hydride beside each metal atom, relaxed, undid that and relaxed again, and kept any form that was over 0.04 eV lower with no O–O or metal–metal bond. A wider search can still find lower ones. A sputtered or ALD film isn't made so, and its structure may differ.", "known_errors": "At 34 sites r²SCAN's search was repeated with twice the effort and another seed. Of their 50 lowest barriers, 37 stayed within 0.05 eV. The rest moved by a median of 24%, and three several-fold, mostly as the defect began in another form. At the full cutoff and with opposite finite differences, 12 hops' r²SCAN prefactors moved by 0.08 of a decade (root mean square; 20%), but the harmonic approximation itself wasn't tested. Converged again in cells eight times as large, in r²SCAN at the lower cutoff, 61 barriers moved by 0.10 eV (root mean square; 12% of their mean), and most where the defect rearranges the film widely. Nine more had saddles whose filled level lay over r²SCAN's conduction edge or within 0.3 eV of it, and at least four of those ionised. Even with their electrons kept at the defect, the nine fell by 25% on average (17% in HSE06 at those structures), and two by over 75%. At the same structures, 31 r²SCAN barriers differed in VASP by 0.05 eV (root mean square; 6%). Against the RPA at the same structures, 36 barriers of defects with H were on average 12% lower in r²SCAN, and 7 to 8% in HSE06 and DD-PBE0, while HISS's scattered by 12%. For 24 of bare vacancies, the root mean square difference was 5% in HSE06 and DD-PBE0, 10% in r²SCAN and 14% in HISS.", "lab_check": "We found no measured barrier or rate that is known to be this defect's, so these values are unchecked. Models of films' anneals and transistors' drift that were built on like calculations have missed their tests against measurements.", "cell": {"atoms": "In48 Ga24 O108", "side_Å": 13.19, "film's_density_g/cm³": 6.44}, "site": "cell 3, site 81 (In2Ga2), an O that was chosen at random, apart from its cell's others", "charges": [{"charge": "0", "start": {"vacant_O_site_in_the_perfect_film": {"its_metals_(and_how_many_O_each_has)": "Ga at 1.87 Å (4 O), Ga at 1.89 Å (4 O), In at 2.41 Å (5 O), In at 2.47 Å (6 O)", "Bader_charge_e": -1.32, "electron's_potential_energy_over_the_mean_at_O_eV": -0.8}, "hydrogen_is": "two H on metals", "hydrogen": [{"nearest_O_Å": 2.54, "its_metals": "Ga at 1.58 Å (3 O), In at 2.20 Å (5 O)", "other_H_Å": 2.148, "Bader_charge_e": -0.45}, {"nearest_O_Å": 2.546, "its_metals": "Ga at 1.63 Å (3 O), In at 1.95 Å (4 O)", "other_H_Å": 2.148, "Bader_charge_e": -0.47}]}, "search": "31 relaxations at neighbouring places, 19 NEBs and 27 saddles", "ionising": "It can give electrons to the conduction band, as it becomes one H on metal and a hydroxyl. In r²SCAN the lowest such way found has its top 1.05 eV over the start. That is only an upper bound, and has no rate, since the band lies well over its true edge at this k-point. That way is lower than any hop that was found at this charge, so in r²SCAN it would probably ionise first.", "hops": [{"hop": "from two H on metals to H₂", "saddles_on_the_way": 1, "H_moves_Å": [0.77, 2.59], "film's_change": {"furthest_move": "Ga by 1.40 Å", "move_over_0.5_Å": "1 Ga and 1 O", "bonds_broken": "2 In–O", "bonds_made": "1 In–O and 3 Ga–O"}, "saddle": {"its_unstable_mode_moves_most": "H", "hydrogen": [{"nearest_O_Å": 2.536, "its_metals": "Ga at 1.77 Å (3 O)", "other_H_Å": 0.861, "Bader_charge_e": -0.23}, {"nearest_O_Å": 2.539, "its_metals": "Ga at 2.00 Å (3 O), Ga at 2.17 Å (3 O)", "other_H_Å": 0.861, "Bader_charge_e": 0.03}], "atoms_within_3.5_Å_of_the_moving_H_xyz": "H 0.00 0.00 0.00; H -0.60 -0.61 -0.02; Ga 1.29 0.49 1.44; Ga -2.16 0.22 -0.07; O 0.20 -0.76 2.42; In 1.92 1.30 -1.09; O 1.60 -2.16 0.45; O -1.98 0.49 -1.84; In 1.01 -2.09 -1.49; O -2.29 1.34 1.37; O 2.62 -0.64 -1.67; O 0.89 2.11 2.28; O 0.31 -0.70 -3.16; Ga 0.68 -2.56 1.99; O 0.62 2.09 -2.50; O -3.16 -1.24 0.28; O 3.09 0.12 1.63", "imaginary_wavenumber_cm⁻¹": 301}, "end": {"hydrogen_is": "H₂", "hydrogen": [{"nearest_O_Å": 2.114, "its_metals": "In at 2.42 Å (5 O)", "other_H_Å": 0.752, "Bader_charge_e": 0.06}, {"nearest_O_Å": 2.521, "its_metals": "In at 2.32 Å (5 O)", "other_H_Å": 0.752, "Bader_charge_e": -0.08}], "trapped_electrons": {"of_the_highest_filled_level": "Ga with 3 O has 23% (and gains 0.63 e), In with 4 O has 17% (and gains 0.50 e)", "closest_of_those_metals": "Ga–In at 2.61 Å, against 3.22 in the perfect film"}}, "end_over_the_start_eV": {"r²SCAN": 0.85, "HSE06": 0.91, "DD-PBE0": 0.93, "HISS": 1.17, "HSE06, relaxed": 0.91}, "barrier_eV": {"r²SCAN": 1.45, "HSE06": 1.49, "DD-PBE0": 1.52, "HISS": 1.69, "HSE06, relaxed": 1.51}, "barrier's_range_across_methods": {"eV": 0.24, "percent_of_their_mean": 16}, "repeats": [{"method": "Exact exchange with RPA correlation in our DFT code, on r²SCAN's orbitals, with a screening cutoff of 200 eV and at the same k-point and structures. The program warns of so coarse a mesh, but in one InGaZnO₄ cell a 2×2×2 one moved a level and two barriers by under 0.01 eV (about 1% of a barrier).", "barrier_eV": 1.63}], "zero-point_change_eV": -0.03, "rates": {"100 °C": {"prefactor_THz": 15.0, "log10_of_the_rate_per_second": {"r²SCAN": -6.4, "HSE06": -7.0, "DD-PBE0": -7.3, "HISS": -9.6, "HSE06, relaxed": -7.2}, "range_in_decades": 3.2, "H's_rate_over_D's": 1.3}, "250 °C": {"prefactor_THz": 14.0, "log10_of_the_rate_per_second": {"r²SCAN": -0.8, "HSE06": -1.3, "DD-PBE0": -1.5, "HISS": -3.1, "HSE06, relaxed": -1.4}, "range_in_decades": 2.3, "H's_rate_over_D's": 1.2}, "400 °C": {"prefactor_THz": 13.0, "log10_of_the_rate_per_second": {"r²SCAN": 2.3, "HSE06": 1.9, "DD-PBE0": 1.8, "HISS": 0.5, "HSE06, relaxed": 1.8}, "range_in_decades": 1.8, "H's_rate_over_D's": 1.2}}}, {"hop": "H moves among the metals", "saddles_on_the_way": 1, "H_moves_Å": [3.59, 1.33], "film's_change": {"furthest_move": "O by 0.77 Å", "move_over_0.5_Å": "2 O and 1 In", "bonds_broken": "1 In–O and 1 Ga–O", "bonds_made": "4 In–O and 4 Ga–O"}, "saddle": {"its_unstable_mode_moves_most": "H", "hydrogen": [{"nearest_O_Å": 1.963, "its_metals": "Ga at 1.53 Å (3 O)", "other_H_Å": 2.791, "Bader_charge_e": -0.27}, {"nearest_O_Å": 2.677, "its_metals": "Ga at 1.73 Å (3 O), Ga at 1.78 Å (3 O)", "other_H_Å": 2.791, "Bader_charge_e": -0.49}], "atoms_within_3.5_Å_of_the_moving_H_xyz": "H 0.00 0.00 0.00; Ga 0.43 -1.35 0.57; O -1.05 1.62 -0.35; O 0.63 -1.79 -1.50; O 0.00 -0.53 2.43; H 2.18 -1.52 0.86; Ga -0.90 1.59 -2.22; O 1.43 1.94 1.60; Ga -1.21 -1.82 -1.92; Ga -1.72 0.03 2.42; O -0.48 -2.93 0.93; In 0.38 3.16 0.17; O 0.57 0.90 -3.08; O -2.69 -1.71 -0.91; Ga 1.24 0.74 2.99; Ga 1.69 -0.64 -2.80; O 2.92 0.28 -1.75; O -1.74 -0.34 -2.96", "imaginary_wavenumber_cm⁻¹": 156}, "end": {"hydrogen_is": "two H on metals", "hydrogen": [{"nearest_O_Å": 2.339, "its_metals": "Ga at 1.73 Å (4 O), Ga at 1.79 Å (3 O)", "other_H_Å": 3.554, "Bader_charge_e": -0.49}, {"nearest_O_Å": 2.61, "its_metals": "Ga at 1.79 Å (4 O), Ga at 1.80 Å (3 O)", "other_H_Å": 3.554, "Bader_charge_e": -0.49}]}, "end_over_the_start_eV": {"r²SCAN": 1.13, "HSE06": 1.22, "DD-PBE0": 1.24, "HISS": 1.55, "HSE06, relaxed": 1.23}, "barrier_eV": {"r²SCAN": 1.54, "HSE06": 1.64, "DD-PBE0": 1.66, "HISS": 1.92, "HSE06, relaxed": 1.64}, "barrier's_range_across_methods": {"eV": 0.38, "percent_of_their_mean": 23}, "zero-point_change_eV": -0.09, "rates": {"100 °C": {"prefactor_THz": 250.0, "log10_of_the_rate_per_second": {"r²SCAN": -6.4, "HSE06": -7.8, "DD-PBE0": -8.1, "HISS": -11.6, "HSE06, relaxed": -7.8}, "range_in_decades": 5.1, "H's_rate_over_D's": 1.4}, "250 °C": {"prefactor_THz": 170.0, "log10_of_the_rate_per_second": {"r²SCAN": -0.6, "HSE06": -1.6, "DD-PBE0": -1.8, "HISS": -4.3, "HSE06, relaxed": -1.6}, "range_in_decades": 3.7, "H's_rate_over_D's": 1.3}, "400 °C": {"prefactor_THz": 140.0, "log10_of_the_rate_per_second": {"r²SCAN": 2.6, "HSE06": 1.8, "DD-PBE0": 1.7, "HISS": -0.2, "HSE06, relaxed": 1.8}, "range_in_decades": 2.9, "H's_rate_over_D's": 1.3}}}, {"hop": "from two H on metals to one H on metal and a hydroxyl", "saddles_on_the_way": 1, "H_moves_Å": [3.15, 0.08], "film's_change": {"furthest_move": "In by 0.43 Å"}, "saddle": {"its_unstable_mode_moves_most": "H", "hydrogen": [{"nearest_O_Å": 1.38, "next_O_Å": 2.48, "between_those_O_Å": 3.07, "nearest_O's_metals": "Ga at 1.82 Å (4 O), In at 2.16 Å (6 O)", "its_metals": "Ga at 1.80 Å (3 O)", "other_H_Å": 2.965, "Bader_charge_e": 0.03}, {"nearest_O_Å": 2.552, "its_metals": "Ga at 1.63 Å (3 O), In at 2.00 Å (4 O)", "other_H_Å": 2.965, "Bader_charge_e": -0.47}], "atoms_within_3.5_Å_of_the_moving_H_xyz": "H 0.00 0.00 0.00; O -0.03 -1.22 0.65; Ga -0.87 1.49 -0.52; Ga 1.54 -0.90 1.51; In 1.65 -0.25 -1.81; O -2.42 0.46 -0.29; O 2.51 -0.32 0.06; In -2.11 -0.98 1.18; O 1.24 0.85 2.28; O -0.01 -1.23 -2.68; H 1.71 2.39 -0.43; Ga 2.13 2.02 1.10; O -1.06 2.05 -2.32; O -1.35 2.89 0.82; O -1.80 0.16 2.96", "imaginary_wavenumber_cm⁻¹": 1235}, "end": {"hydrogen_is": "one H on metal and a hydroxyl", "hydrogen": [{"nearest_O_Å": 1.011, "next_O_Å": 1.63, "between_those_O_Å": 2.54, "nearest_O's_metals": "Ga at 1.86 Å (4 O), In at 2.29 Å (6 O), In at 2.45 Å (6 O)", "other_H_Å": 5.045, "Bader_charge_e": 0.62}, {"nearest_O_Å": 2.512, "its_metals": "Ga at 1.61 Å (3 O), In at 1.96 Å (4 O)", "other_H_Å": 5.045, "Bader_charge_e": -0.47}], "trapped_electrons": {"of_the_highest_filled_level": "Ga with 3 O has 27% (and gains 0.78 e), In with 5 O has 14% (and gains 0.38 e)", "closest_of_those_metals": "Ga–In at 2.81 Å, against 3.49 in the perfect film"}}, "end_over_the_start_eV": {"r²SCAN": 0.38, "HSE06": 0.33, "DD-PBE0": 0.35, "HISS": 0.54, "HSE06, relaxed": 0.35}, "barrier_eV": {"r²SCAN": 1.55, "HSE06": 1.66, "DD-PBE0": 1.7, "HISS": 2.02, "HSE06, relaxed": 1.67}, "barrier's_range_across_methods": {"eV": 0.47, "percent_of_their_mean": 27}, "zero-point_change_eV": -0.11, "rates": {"100 °C": {"prefactor_THz": 1800.0, "log10_of_the_rate_per_second": {"r²SCAN": -5.6, "HSE06": -7.2, "DD-PBE0": -7.6, "HISS": -12.0, "HSE06, relaxed": -7.2}, "range_in_decades": 6.3, "H's_rate_over_D's": 4.0}, "250 °C": {"prefactor_THz": 490.0, "log10_of_the_rate_per_second": {"r²SCAN": -0.2, "HSE06": -1.3, "DD-PBE0": -1.6, "HISS": -4.7, "HSE06, relaxed": -1.4}, "range_in_decades": 4.5, "H's_rate_over_D's": 2.3}, "400 °C": {"prefactor_THz": 290.0, "log10_of_the_rate_per_second": {"r²SCAN": 2.9, "HSE06": 2.0, "DD-PBE0": 1.8, "HISS": -0.6, "HSE06, relaxed": 2.0}, "range_in_decades": 3.5, "H's_rate_over_D's": 1.9}}}]}], "note_on_the_runs": "A run of rough relaxations has up to four, with the time of all and the steps of the longest.", "run_times": ["rough r²SCAN relaxations of a search, in our DFT code, 8 runs (181 atoms): 707 to 1,045 s each on 4 vCPUs (AMD EPYC, Intel Xeon).", "rough r²SCAN bands, with their saddles and descents, in our DFT code, 13 runs (181 atoms): 114 to 3,592 s each on 8 vCPUs (AMD EPYC, Intel Xeon).", "rough r²SCAN bands, with their saddles and descents, in our DFT code, 6 runs (181 atoms): 493 to 2,617 s each on 4 vCPUs (AMD EPYC, Intel Xeon).", "r²SCAN saddle search and single point, in our DFT code, 4 runs (181 atoms): 238 to 935 s each on 8 vCPUs (AMD EPYC, Intel Xeon).", "single points in HSE06, DD-PBE0, HISS, with the search for lower states, in our DFT code, 6 runs (181 atoms): 44 to 212 s each on one H100.", "HSE06 saddle search and single point, in our DFT code, 3 runs (181 atoms): 34 to 36 s each on one H100.", "r²SCAN relaxation and single point, in our DFT code, 3 runs (181 atoms): 188 to 666 s each on 8 vCPUs (AMD EPYC, Intel Xeon).", "HSE06 relaxation and single point, in our DFT code, 3 runs (181 atoms): 26 to 41 s each on one H100.", "the whole cell's rough r²SCAN force constants, by finite differences, in our DFT code, 4 runs (181 atoms): 233 to 397 s each on one H100.", "single point with r²SCAN, then the RPA, in our DFT code, 2 runs (181 atoms): 328 to 329 s each on one H100."]}